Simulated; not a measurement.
{"formula": "Zn(AsF6)2", "space_group": "P-1", "property": "infrared spectrum", "method": {"name": "r²SCAN+rVV10, from the harmonic vibrations at Γ and the Born charges, with the response to a field in r²SCAN", "program": "dft", "known_error": "In our tests of r²SCAN on 200 measured infrared and Raman lines of 41 crystals, half of the frequencies were within 1.6% and nine in ten within 7%, soft ones worst, but no intensity was compared with a measurement."}, "notes": ["By symmetry, the optical modes are 21Ag, seen in Raman spectra alone; and 21Au, seen in infrared spectra alone.", "Only a few kinds of bond are examined in naming a mode's motion, so it may also stretch others.", "The lines are at their harmonic, transverse frequencies. Stability away from Γ wasn't calculated. Intensities are areas, averaged over directions and for a mole of the formula as it's written. A relative one has the largest as 100, and is null where symmetry forbids the line. Only the main shares of the kinetic energy are given.", "The remaining notes are on the crystal's structure and ground state.", "The gap of a halide in r²SCAN+rVV10 is typically 25 to 35% too narrow, by our tests."], "caution": "Some of these results are doubtful; see the notes after them.", "values": {"infrared_active_lines": 21, "strongest_line_cm-1": 601, "its_intensity_km_per_mol": 440, "total_intensity_km_per_mol": 3321, "highest_polar_longitudinal_frequency_cm-1": 790, "lines": [{"frequency_cm-1": 80, "symmetry": "Ag", "relative_intensity": null, "raman_active": true, "kinetic_energy": "F 65%, As 35%", "motion": "shifts AsF₆ groups"}, {"frequency_cm-1": 88, "symmetry": "Au", "relative_intensity": 2, "raman_active": false, "kinetic_energy": "F 78%, Zn 20%", "motion": "turns AsF₆ groups"}, {"frequency_cm-1": 95, "symmetry": "Ag", "relative_intensity": null, "raman_active": true, "kinetic_energy": "F 67%, As 33%", "motion": "shifts AsF₆ groups"}, {"frequency_cm-1": 100, "symmetry": "Au", "relative_intensity": 2, "raman_active": false, "kinetic_energy": "F 90%", "motion": "turns AsF₆ groups"}, {"frequency_cm-1": 105, "symmetry": "Ag", "relative_intensity": null, "raman_active": true, "kinetic_energy": "F 64%, As 36%", "motion": "shifts AsF₆ groups"}, {"frequency_cm-1": 111, "symmetry": "Au", "relative_intensity": 3, "raman_active": false, "kinetic_energy": "F 84%", "motion": "turns AsF₆ groups"}, {"frequency_cm-1": 131, "symmetry": "Ag", "relative_intensity": null, "raman_active": true, "kinetic_energy": "F 96%", "motion": "turns AsF₆ groups"}, {"frequency_cm-1": 140, "symmetry": "Ag", "relative_intensity": null, "raman_active": true, "kinetic_energy": "F 97%", "motion": "turns AsF₆ groups"}, {"frequency_cm-1": 179, "symmetry": "Ag", "relative_intensity": null, "raman_active": true, "kinetic_energy": "F 88%", "motion": "turns AsF₆ groups"}, {"frequency_cm-1": 180, "symmetry": "Au", "relative_intensity": 28, "raman_active": false, "kinetic_energy": "Zn 62%, F 35%"}, {"frequency_cm-1": 182, "symmetry": "Au", "relative_intensity": 30, "raman_active": false, "kinetic_energy": "Zn 55%, F 43%"}, {"frequency_cm-1": 202, "symmetry": "Au", "relative_intensity": 14, "raman_active": false, "kinetic_energy": "F 58%, Zn 40%"}, {"frequency_cm-1": 241, "symmetry": "Au", "relative_intensity": 4, "raman_active": false, "kinetic_energy": "F 91%", "motion": "bends AsF₆ groups"}, {"frequency_cm-1": 243, "symmetry": "Ag", "relative_intensity": null, "raman_active": true, "kinetic_energy": "F 100%", "motion": "bends AsF₆ groups"}, {"frequency_cm-1": 252, "symmetry": "Au", "relative_intensity": 8, "raman_active": false, "kinetic_energy": "F 82%", "motion": "bends AsF₆ groups"}, {"frequency_cm-1": 260, "symmetry": "Ag", "relative_intensity": null, "raman_active": true, "kinetic_energy": "F 99%", "motion": "bends AsF₆ groups"}, {"frequency_cm-1": 265, "symmetry": "Ag", "relative_intensity": null, "raman_active": true, "kinetic_energy": "F 98%", "motion": "bends AsF₆ groups"}, {"frequency_cm-1": 285, "symmetry": "Au", "relative_intensity": 14, "raman_active": false, "kinetic_energy": "F 89%", "motion": "bends AsF₆ groups"}, {"frequency_cm-1": 343, "symmetry": "Au", "relative_intensity": 51, "raman_active": false, "kinetic_energy": "F 77%, As 23%", "motion": "bends AsF₆ groups"}, {"frequency_cm-1": 348, "symmetry": "Au", "relative_intensity": 44, "raman_active": false, "kinetic_energy": "F 79%, As 21%", "motion": "bends AsF₆ groups"}, {"frequency_cm-1": 348, "symmetry": "Ag", "relative_intensity": null, "raman_active": true, "kinetic_energy": "F 66%, As 34%", "motion": "bends AsF₆ groups"}, {"frequency_cm-1": 356, "symmetry": "Au", "relative_intensity": 31, "raman_active": false, "kinetic_energy": "F 77%, As 20%", "motion": "bends AsF₆ groups"}, {"frequency_cm-1": 358, "symmetry": "Ag", "relative_intensity": null, "raman_active": true, "kinetic_energy": "F 80%, As 20%", "motion": "bends AsF₆ groups"}, {"frequency_cm-1": 370, "symmetry": "Ag", "relative_intensity": null, "raman_active": true, "kinetic_energy": "F 88%", "motion": "bends AsF₆ groups"}, {"frequency_cm-1": 371, "symmetry": "Ag", "relative_intensity": null, "raman_active": true, "kinetic_energy": "F 100%", "motion": "bends AsF₆ groups"}, {"frequency_cm-1": 371, "symmetry": "Au", "relative_intensity": 38, "raman_active": false, "kinetic_energy": "F 67%, As 26%", "motion": "bends AsF₆ groups"}, {"frequency_cm-1": 383, "symmetry": "Ag", "relative_intensity": null, "raman_active": true, "kinetic_energy": "F 88%", "motion": "bends AsF₆ groups"}, {"frequency_cm-1": 386, "symmetry": "Au", "relative_intensity": 40, "raman_active": false, "kinetic_energy": "F 79%, As 16%", "motion": "bends AsF₆ groups"}, {"frequency_cm-1": 396, "symmetry": "Au", "relative_intensity": 26, "raman_active": false, "kinetic_energy": "F 86%", "motion": "bends AsF₆ groups"}, {"frequency_cm-1": 413, "symmetry": "Ag", "relative_intensity": null, "raman_active": true, "kinetic_energy": "F 79%, As 21%", "motion": "bends AsF₆ groups"}, {"frequency_cm-1": 470, "symmetry": "Ag", "relative_intensity": null, "raman_active": true, "kinetic_energy": "F 99%", "motion": "stretches As–F antisymmetrically"}, {"frequency_cm-1": 482, "symmetry": "Ag", "relative_intensity": null, "raman_active": true, "kinetic_energy": "F 99%", "motion": "stretches As–F antisymmetrically"}, {"frequency_cm-1": 503, "symmetry": "Au", "relative_intensity": 45, "raman_active": false, "kinetic_energy": "F 99%", "motion": "stretches As–F antisymmetrically"}, {"frequency_cm-1": 517, "symmetry": "Au", "relative_intensity": 42, "raman_active": false, "kinetic_energy": "F 99%", "motion": "stretches As–F antisymmetrically"}, {"frequency_cm-1": 601, "symmetry": "Au", "relative_intensity": 100, "raman_active": false, "kinetic_energy": "F 90%", "motion": "stretches As–F"}, {"frequency_cm-1": 649, "symmetry": "Ag", "relative_intensity": null, "raman_active": true, "kinetic_energy": "F 92%", "motion": "stretches As–F"}, {"frequency_cm-1": 728, "symmetry": "Ag", "relative_intensity": null, "raman_active": true, "kinetic_energy": "F 79%, As 21%", "motion": "stretches As–F antisymmetrically"}, {"frequency_cm-1": 730, "symmetry": "Au", "relative_intensity": 85, "raman_active": false, "kinetic_energy": "F 81%, As 19%", "motion": "stretches As–F antisymmetrically"}, {"frequency_cm-1": 736, "symmetry": "Au", "relative_intensity": 77, "raman_active": false, "kinetic_energy": "F 82%, As 18%", "motion": "stretches As–F antisymmetrically"}, {"frequency_cm-1": 739, "symmetry": "Ag", "relative_intensity": null, "raman_active": true, "kinetic_energy": "F 78%, As 22%", "motion": "stretches As–F antisymmetrically"}, {"frequency_cm-1": 750, "symmetry": "Au", "relative_intensity": 75, "raman_active": false, "kinetic_energy": "F 81%, As 19%", "motion": "stretches As–F antisymmetrically"}, {"frequency_cm-1": 772, "symmetry": "Ag", "relative_intensity": null, "raman_active": true, "kinetic_energy": "F 76%, As 24%", "motion": "stretches As–F antisymmetrically"}]}, "structure": {"cell": {"a": 4.804, "b": 5.192, "c": 8.325, "alpha": 74.56, "beta": 89.83, "gamma": 62.46}, "sites": [["Zn", "1a", 0, 0, 0], ["As", "2i", 0.2598, 0.5072, 0.7388], ["F", "2i", 0.0206, 0.2723, 0.4304], ["F", "2i", 0.0051, 0.7221, 0.8674], ["F", "2i", 0.0758, 0.2701, 0.7987], ["F", "2i", 0.437, 0.7295, 0.7132], ["F", "2i", 0.4753, 0.7338, 0.0648], ["F", "2i", 0.4846, 0.736, 0.3586]], "relaxed_in": "r²SCAN+rVV10", "starting_structure": "a guess, made by putting other elements into another crystal's structure, and relaxing or resizing it with learned potentials"}, "ground_state": {"method": "r²SCAN+rVV10", "program": "dft", "energy_above_hull_meV_per_atom": 0, "magnetic_order": "none"}, "notes_on_the_results": {"notes": ["The second strongest line, at 730 cm⁻¹, is 85% as strong as the strongest, so a small error could make them change places.", "The Born charges, as means over directions and each element's atoms, are 2.42 for Zn, 4.07 for As and −0.88 for F. A line's dipole needn't follow from the mean Born charges, since their principal values run from −1.82 to −0.58 for F."]}, "run_times": {"this_property": ["r²SCAN+rVV10 finite-difference Γ-point phonons with their ground state (15 atoms, 60 k-points): 99 s on 16 vCPUs (AMD EPYC).", "r²SCAN DFPT permittivity and Born charges with their ground state (15 atoms, 60 k-points, further k-points of its own for the field's response): 21 s on 16 vCPUs (AMD EPYC).", "Together these used 32 vCPU-minutes."]}}